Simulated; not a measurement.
{"material": "Pm-3m ThTe(100) on P2/c InNbO₄(110)", "family": "metals on semiconductors and insulators", "design": {"substrate": "InNbO4", "film": "ThTe", "fit": 1}, "method": "One abrupt interface between two stoichiometric slabs in vacuum, at 0 K, with the film strained to the substrate. Indices are on the axes of each space group's standard setting. Each crystal was relaxed beforehand in r²SCAN+rVV10 in VASP. The learned potential PET-MAD ranked its faces and endings, and with D3 chose the arrangement, and but for magnetic metals and some other magnets set the film's thinning and inner displacements and each slab's far face, which DFT holds as they are. r²SCAN+rVV10 in our DFT code (PAW, 480 eV, dipole correction) relaxed up to 6 Å on each side of the interface, and the same atoms of each slab alone, for up to three pairs of endings. The values are those of the pair with the highest work of separation less the cost of its two cuts, which is the potential's less what the bare slabs gain in DFT. Band edges are those of the unstrained bulk crystals in HSE06, plus any spin–orbit shift from r²SCAN in VASP, lined up by the atoms' potentials in each slab's middle, and followed to the interface along any field there.", "check_against_measurements": {"summary": "The barriers were compared with published measurements on 249 pairs, whatever face was measured and with a pair's two barriers related by its measured gap, and were 0.45 eV off for electrons and 0.53 for holes (root mean square), with the largest misses on wide gaps. Their differences between two substrates under one metal beat predicting none, though for electrons only narrowly without the gaps of over 5 eV, but those between two metals on one substrate didn't: they were 0.44 eV off against 0.38, though 70% of those measured at 0.2 eV or more had the right sign. The works were compared with those of 62 pairs, mostly from liquid drops on ceramics or glass and then raised by 28% (the median by which the solid metals' calculated surface energies exceed their liquids' measured surface tensions), and were 0.76 J/m² too high on average, most of all on nitrides, SiC and diamond, and their differences were worse than predicting none (1.04 against 0.54 J/m²). The dipole is unchecked. Where two metals' barriers were calculated to differ by 0.65 eV or more, the measured difference was typically a third of that, so a ranking of metals is the calculation's, and may not hold in real contacts. The 25 electron barriers that were calculated at 0.6 eV or less, with 1.5 eV or more for holes, were 0.5 eV too low on average. About a fifth of the library was added after this comparison: most of its magnets, ordered alloys and semimetals, every crystal of over 24 atoms, and those with Pr, Nd or a noble gas. Eleven electron barriers with those metals, seven of them Cr's, were then 0.77 eV off, or 0.43 without Cr on BN, which was 2.2 eV too low. Three more were stopped unfinished.", "properties": {"electron barrier": {"bar": "missed, with an error in a change of substrate of 0.63 eV, against a bar of 0.40 and 1.31 for predicting no change", "least_change_taken_as_resolved": "0.65 eV"}, "hole barrier": {"bar": "missed, with an error in a change of substrate of 0.80 eV, against a bar of 0.40 and 1.71 for predicting no change", "least_change_taken_as_resolved": "0.8 eV"}}, "failed": {"a barrier's change between two metals on one substrate": "an error of 0.44 eV, against a bar of 0.40 and 0.38 for predicting no change", "work of separation": "an error in a change of 1.04 J/m², against a bar of 0.45 and 0.54 for predicting no change"}}, "known_limit": "Against measurements of liquid metals on crystals with a gap, this method's works of separation did worse than predicting no change. They are those of ideal, clean faces, and can be many times the measured ones, above all on diamond, SiC and nitrides.", "warnings": ["Nothing tests how far the two crystals would react in time, or whether this interface could be grown. Other faces, endings or oxygen contents can give very different values."], "caution": "Some of these results are doubtful; see the notes after them.", "substrate": {"formula": "InNbO4", "space_group": "P2/c", "lattice_lengths_A": [4.849, 5.783, 5.146], "face": "(110)", "cells_in_the_ending": 1, "outer_planes_before_relaxing": "InNbO₂, O₂ at 0.8 Å, O₂ at 2.0 Å, InNbO₂ at 2.7 Å", "on_the_relaxed_bare_face": "each element's outermost atom lies at a depth of 0.0 Å for O, 0.6 Å for In and 0.7 Å for Nb", "hse06_gap_eV": 4.87, "r2scan_rvv10_gap_without_spin_orbit_coupling_eV": 3.82, "spin_orbit_coupling_included": true, "bare_ionisation_energy_eV": 8.07, "bare_electron_affinity_eV": 3.2}, "film": {"formula": "ThTe", "space_group": "Pm-3m", "lattice_lengths_A": [3.852, 3.852, 3.852], "face": "(100)", "cells_in_the_ending": 1, "outer_planes_before_relaxing": "Th, Te at 1.9 Å", "on_the_relaxed_bare_face": "each element's outermost atom lies at a depth of 0.0 Å for Th and 1.8 Å for Te", "note": "The lattice lengths are the unstrained crystal's, and the bare levels the strained film's.", "bare_work_function_eV": 4.0}, "fit": "8 cells of ThTe(100) on 3 of InNbO₄(110), with [010] along [1-10], in 116.5 Å² and 228 atoms; the film is strained by +0.3% and −2.2% in the plane and +1.0% along its normal", "values": {"electron_barrier_eV": 0.37, "hole_barrier_eV": 4.49, "work_of_separation_J_per_m2": 3.84, "shortest_distance_across_A": 2.18, "interface_dipole_eV": 0.43}, "standard_errors": {}, "definitions": {"electron_barrier_eV": "The substrate's conduction edge less the Fermi level.", "hole_barrier_eV": "The Fermi level less the substrate's valence edge.", "work_of_separation_J_per_m2": "The energy to part the interface into two relaxed slabs, with the film still strained.", "shortest_distance_across_A": "The shortest distance between an atom of the substrate and one of the film.", "interface_dipole_eV": "How far joining raises the film's levels against the substrate's, from where a common vacuum level puts them."}, "search": ["the learned potential PET-MAD, with D3's dispersion, relaxed 32 placings of 2 pairs of endings, and has a work of separation of 3.72 J/m² for this one", "InNbO₄ ends, before relaxing and in one cell of its face, in InNbO₂, O₂ at 0.8 Å, O₂ at 2.0 Å, InNbO₂ at 2.7 Å", "ThTe ends, before relaxing and in one cell of its face, in Th, Te at 1.9 Å"], "other_endings": [], "bonding": "shortest distance across 2.18 Å (Th–O, the film's atom first); contacts within 1.17 times their covalent radii and 0.7 Å of both atoms' shortest: Th–O 17.2 per nm² at 2.18–2.75 Å", "structure": {"cell_A": [[-0.087, 7.547, 0.0], [-15.439, 0.0, 0.0], [0.0, 0.0, 43.2]], "symbols": "O O Nb In O O O O In Nb O O O O Nb In O O O O In Nb O O O O Nb In O O O O In Nb O O O O Nb In O O O O In Nb O O O O Nb In O O O O In Nb O O O O Nb In O O O O In Nb O O O O Nb In O O O O In Nb O O O O Nb In O O O O In Nb O O O O Nb In O O O O In Nb O O O O Nb In O O O O In Nb O O O O Nb In O O O O In Nb O O O O Nb In O O O O In Nb O O O O Nb In O O O O In Nb O O O O Nb In O O O O In Nb O O O O Nb In O O O O In Nb O O Te Th Te Th Te Th Te Th Te Th Te Th Te Th Te Th Te Th Te Th Te Th Te Th Te Th Te Th Te Th Te Th Te Th Te Th Te Th Te Th Te Th Te Th Te Th Te Th", "substrate_atoms": 180, "positions_from_the_learned_potential_A": [[-8.54, 4.56, 6.91], [-9.01, 1.05, 6.85], [-9.02, 2.82, 7.56], [-8.75, 6.58, 7.48], [-5.59, 3.19, 7.97], [-6.89, 7.21, 8.11], [-8.15, 2.55, 9.19], [-9.77, 6.24, 9.28], [-6.31, 3.42, 9.9], [-6.29, 7.19, 9.83], [-5.48, 1.37, 10.08], [-7.24, 5.29, 10.11], [-7.85, 0.0, 10.9], [-9.66, 3.93, 10.97], [-8.87, 5.63, 11.18], [-8.86, 1.82, 11.19], [-5.34, 6.62, 11.69], [-7.1, 2.85, 11.86], [-8.12, 5.52, 12.9], [-9.83, 1.75, 13.05], [-6.35, 6.56, 13.55], [-6.3, 2.77, 13.57], [-5.55, 4.48, 13.77], [-7.26, 0.85, 13.81], [-7.92, 3.1, 14.65], [-9.72, 7.02, 14.69], [-8.88, 1.18, 14.89], [-8.92, 4.94, 14.91], [-5.35, 2.2, 15.41], [-7.15, 5.98, 15.56], [-8.12, 1.09, 16.61], [-9.92, 4.87, 16.77], [-6.35, 2.12, 17.27], [-6.39, 5.88, 17.28], [-5.55, 0.05, 17.49], [-7.34, 3.97, 17.52], [-8.01, 6.21, 18.37], [-9.72, 2.59, 18.4], [-8.96, 4.3, 18.61], [-8.92, 0.51, 18.62], [-5.44, 5.31, 19.12], [-7.15, 1.55, 19.28], [-8.32, 4.22, 20.39], [-9.92, 0.4, 20.49], [-6.55, 5.24, 20.88], [-6.41, 1.47, 20.98], [-5.65, 3.19, 21.28], [-7.45, 7.13, 21.23], [-7.99, 1.81, 22.03], [-10.04, 5.9, 22.54], [-8.95, 7.5, 22.46], [-9.07, 3.54, 22.57], [-5.34, 0.9, 22.81], [-7.34, 4.99, 22.87], [-8.08, 7.51, 24.1], [-9.92, 3.57, 25.83], [-5.48, 1.36, 24.88], [-6.22, 4.72, 24.32], [-5.57, 6.34, 25.36], [-7.09, 2.97, 24.57], [-3.39, 4.56, 6.91], [-3.86, 1.05, 6.85], [-3.87, 2.82, 7.56], [-3.61, 6.58, 7.48], [-0.44, 3.19, 7.97], [-1.75, 7.21, 8.11], [-3.0, 2.55, 9.19], [-4.62, 6.24, 9.28], [-1.17, 3.42, 9.9], [-1.14, 7.19, 9.83], [-0.33, 1.37, 10.08], [-2.09, 5.29, 10.11], [-2.71, 0.0, 10.9], [-4.52, 3.93, 10.97], [-3.73, 5.63, 11.18], [-3.72, 1.82, 11.19], [-0.2, 6.62, 11.69], [-1.95, 2.85, 11.86], [-2.97, 5.52, 12.9], [-4.68, 1.75, 13.05], [-1.2, 6.56, 13.55], [-1.16, 2.77, 13.57], [-0.4, 4.48, 13.77], [-2.11, 0.85, 13.81], [-2.78, 3.1, 14.65], [-4.57, 7.02, 14.69], [-3.73, 1.18, 14.89], [-3.77, 4.94, 14.91], [-0.2, 2.2, 15.41], [-2.0, 5.98, 15.56], [-2.97, 1.09, 16.61], [-4.77, 4.87, 16.77], [-1.2, 2.12, 17.27], [-1.24, 5.88, 17.28], [-0.4, 0.05, 17.49], [-2.2, 3.97, 17.52], [-2.86, 6.21, 18.37], [-4.57, 2.59, 18.4], [-3.82, 4.3, 18.61], [-3.77, 0.51, 18.62], [-0.29, 5.31, 19.12], [-2.0, 1.55, 19.28], [-3.08, 4.13, 20.34], [-4.75, 0.44, 20.47], [-1.32, 5.16, 20.86], [-1.21, 1.38, 20.95], [-0.45, 3.06, 21.33], [-2.32, 7.08, 21.13], [-2.8, 1.78, 22.22], [-4.79, 5.68, 22.16], [-3.94, 7.37, 22.22], [-3.85, 3.66, 22.31], [-0.47, 0.54, 23.05], [-2.09, 4.69, 22.81], [-3.01, 7.07, 23.92], [-4.49, 3.75, 24.44], [-1.79, 1.87, 24.23], [-1.07, 5.96, 23.86], [-0.99, 7.08, 25.68], [-2.15, 4.91, 25.55], [-13.68, 4.56, 6.91], [-14.16, 1.05, 6.85], [-14.17, 2.82, 7.56], [-13.9, 6.58, 7.48], [-10.74, 3.19, 7.97], [-12.04, 7.21, 8.11], [-13.29, 2.55, 9.19], [-14.91, 6.24, 9.28], [-11.46, 3.42, 9.9], [-11.44, 7.19, 9.83], [-10.62, 1.37, 10.08], [-12.39, 5.29, 10.11], [-13.0, 0.0, 10.9], [-14.81, 3.93, 10.97], [-14.02, 5.63, 11.18], [-14.01, 1.82, 11.19], [-10.49, 6.62, 11.69], [-12.25, 2.85, 11.86], [-13.27, 5.52, 12.9], [-14.98, 1.75, 13.05], [-11.49, 6.56, 13.55], [-11.45, 2.77, 13.57], [-10.69, 4.48, 13.77], [-12.4, 0.85, 13.81], [-13.07, 3.1, 14.65], [-14.87, 7.02, 14.69], [-14.02, 1.18, 14.89], [-14.07, 4.94, 14.91], [-10.5, 2.2, 15.41], [-12.29, 5.98, 15.56], [-13.27, 1.09, 16.61], [-15.06, 4.87, 16.77], [-11.49, 2.12, 17.27], [-11.54, 5.88, 17.28], [-10.69, 0.05, 17.49], [-12.49, 3.97, 17.52], [-13.16, 6.21, 18.37], [-14.87, 2.59, 18.4], [-14.11, 4.3, 18.61], [-14.07, 0.51, 18.62], [-10.58, 5.31, 19.12], [-12.29, 1.55, 19.28], [-13.41, 4.28, 20.39], [-14.99, 0.51, 20.58], [-11.56, 5.29, 20.94], [-11.46, 1.46, 20.96], [-10.86, 3.19, 21.1], [-12.58, 7.13, 21.37], [-13.12, 1.86, 22.31], [-15.14, 5.83, 22.18], [-14.12, 7.53, 22.48], [-14.14, 3.78, 22.37], [-10.45, 1.05, 22.83], [-12.36, 4.83, 22.96], [-13.69, 7.51, 24.34], [-15.13, 4.31, 24.17], [-11.69, 1.91, 24.33], [-10.95, 4.86, 24.24], [-10.05, 6.3, 25.52], [-12.42, 4.92, 25.77], [-9.51, 1.22, 36.35], [-11.5, 6.87, 34.61], [-9.51, 1.21, 32.55], [-11.45, 6.89, 30.71], [-9.56, 1.18, 28.65], [-11.79, 6.89, 26.81], [-5.65, 1.22, 36.35], [-7.64, 6.87, 34.61], [-5.65, 1.21, 32.55], [-7.6, 6.89, 30.58], [-5.64, 1.17, 28.49], [-7.84, 6.7, 26.18], [-1.79, 1.22, 36.35], [-3.78, 6.87, 34.61], [-1.79, 1.21, 32.55], [-3.84, 6.88, 30.58], [-1.86, 1.19, 28.57], [-3.4, 6.78, 26.23], [-13.37, 1.22, 36.35], [-15.36, 6.87, 34.61], [-13.37, 1.21, 32.55], [-15.46, 6.91, 30.59], [-13.33, 1.2, 28.93], [-14.74, 0.99, 26.13], [-9.55, 4.99, 36.35], [-11.46, 3.1, 34.61], [-9.55, 4.99, 32.55], [-11.43, 3.11, 30.77], [-9.54, 5.05, 28.77], [-11.7, 3.2, 27.14], [-5.69, 4.99, 36.35], [-7.6, 3.1, 34.61], [-5.69, 4.99, 32.55], [-7.56, 3.1, 30.6], [-5.68, 4.94, 28.47], [-7.9, 3.13, 26.56], [-1.83, 4.99, 36.35], [-3.74, 3.1, 34.61], [-1.83, 4.99, 32.55], [-3.78, 3.08, 30.57], [-1.92, 5.02, 28.79], [-3.45, 3.23, 26.53], [-13.41, 4.99, 36.35], [-15.32, 3.1, 34.61], [-13.41, 4.99, 32.55], [-15.4, 3.1, 30.54], [-13.41, 5.07, 28.98], [-15.22, 4.87, 26.26]], "relaxed_positions_A": [[-8.54, 4.56, 6.91], [-9.01, 1.05, 6.85], [-9.02, 2.82, 7.56], [-8.75, 6.58, 7.48], [-5.59, 3.19, 7.97], [-6.89, 7.21, 8.11], [-8.15, 2.55, 9.19], [-9.77, 6.24, 9.28], [-6.31, 3.42, 9.9], [-6.29, 7.19, 9.83], [-5.48, 1.37, 10.08], [-7.24, 5.29, 10.11], [-7.85, 0.0, 10.9], [-9.66, 3.93, 10.97], [-8.87, 5.63, 11.18], [-8.86, 1.82, 11.19], [-5.34, 6.62, 11.69], [-7.1, 2.85, 11.86], [-8.12, 5.52, 12.9], [-9.83, 1.75, 13.05], [-6.35, 6.56, 13.55], [-6.3, 2.77, 13.57], [-5.55, 4.48, 13.77], [-7.26, 0.85, 13.81], [-7.92, 3.1, 14.65], [-9.72, 7.02, 14.69], [-8.88, 1.18, 14.89], [-8.92, 4.94, 14.91], [-5.35, 2.2, 15.41], [-7.15, 5.98, 15.56], [-8.12, 1.09, 16.61], [-9.92, 4.87, 16.77], [-6.35, 2.12, 17.27], [-6.39, 5.88, 17.28], [-5.55, 0.05, 17.49], [-7.34, 3.97, 17.52], [-8.01, 6.21, 18.37], [-9.72, 2.59, 18.4], [-8.96, 4.3, 18.61], [-8.92, 0.51, 18.62], [-5.44, 5.31, 19.12], [-7.15, 1.55, 19.28], [-8.29, 4.22, 20.34], [-9.91, 0.36, 20.48], [-6.53, 5.24, 20.92], [-6.4, 1.46, 21.0], [-5.65, 3.19, 21.28], [-7.44, 7.14, 21.23], [-7.97, 1.79, 22.08], [-10.03, 5.86, 22.58], [-8.92, 7.45, 22.51], [-9.02, 3.45, 22.76], [-5.33, 0.91, 22.84], [-7.38, 5.01, 22.88], [-8.11, 7.44, 24.17], [-9.82, 3.63, 25.86], [-5.65, 1.36, 24.93], [-6.19, 4.74, 24.3], [-5.61, 6.38, 25.34], [-7.18, 3.06, 24.56], [-3.39, 4.56, 6.91], [-3.86, 1.05, 6.85], [-3.87, 2.82, 7.56], [-3.61, 6.58, 7.48], [-0.44, 3.19, 7.97], [-1.75, 7.21, 8.11], [-3.0, 2.55, 9.19], [-4.62, 6.24, 9.28], [-1.17, 3.42, 9.9], [-1.14, 7.19, 9.83], [-0.33, 1.37, 10.08], [-2.09, 5.29, 10.11], [-2.71, 0.0, 10.9], [-4.52, 3.93, 10.97], [-3.73, 5.63, 11.18], [-3.72, 1.82, 11.19], [-0.2, 6.62, 11.69], [-1.95, 2.85, 11.86], [-2.97, 5.52, 12.9], [-4.68, 1.75, 13.05], [-1.2, 6.56, 13.55], [-1.16, 2.77, 13.57], [-0.4, 4.48, 13.77], [-2.11, 0.85, 13.81], [-2.78, 3.1, 14.65], [-4.57, 7.02, 14.69], [-3.73, 1.18, 14.89], [-3.77, 4.94, 14.91], [-0.2, 2.2, 15.41], [-2.0, 5.98, 15.56], [-2.97, 1.09, 16.61], [-4.77, 4.87, 16.77], [-1.2, 2.12, 17.27], [-1.24, 5.88, 17.28], [-0.4, 0.05, 17.49], [-2.2, 3.97, 17.52], [-2.86, 6.21, 18.37], [-4.57, 2.59, 18.4], [-3.82, 4.3, 18.61], [-3.77, 0.51, 18.62], [-0.29, 5.31, 19.12], [-2.0, 1.55, 19.28], [-3.09, 4.16, 20.33], [-4.78, 0.42, 20.46], [-1.35, 5.22, 20.89], [-1.22, 1.44, 20.98], [-0.45, 3.13, 21.26], [-2.36, 7.1, 21.1], [-2.82, 1.8, 22.19], [-4.81, 5.68, 22.22], [-3.93, 7.37, 22.25], [-3.85, 3.67, 22.34], [-0.51, 0.7, 22.87], [-2.1, 4.7, 22.85], [-3.04, 7.1, 23.94], [-4.5, 3.77, 24.42], [-1.77, 1.87, 24.29], [-1.0, 5.88, 23.95], [-1.07, 7.17, 25.61], [-2.11, 4.89, 25.56], [-13.68, 4.56, 6.91], [-14.16, 1.05, 6.85], [-14.17, 2.82, 7.56], [-13.9, 6.58, 7.48], [-10.74, 3.19, 7.97], [-12.04, 7.21, 8.11], [-13.29, 2.55, 9.19], [-14.91, 6.24, 9.28], [-11.46, 3.42, 9.9], [-11.44, 7.19, 9.83], [-10.62, 1.37, 10.08], [-12.39, 5.29, 10.11], [-13.0, 0.0, 10.9], [-14.81, 3.93, 10.97], [-14.02, 5.63, 11.18], [-14.01, 1.82, 11.19], [-10.49, 6.62, 11.69], [-12.25, 2.85, 11.86], [-13.27, 5.52, 12.9], [-14.98, 1.75, 13.05], [-11.49, 6.56, 13.55], [-11.45, 2.77, 13.57], [-10.69, 4.48, 13.77], [-12.4, 0.85, 13.81], [-13.07, 3.1, 14.65], [-14.87, 7.02, 14.69], [-14.02, 1.18, 14.89], [-14.07, 4.94, 14.91], [-10.5, 2.2, 15.41], [-12.29, 5.98, 15.56], [-13.27, 1.09, 16.61], [-15.06, 4.87, 16.77], [-11.49, 2.12, 17.27], [-11.54, 5.88, 17.28], [-10.69, 0.05, 17.49], [-12.49, 3.97, 17.52], [-13.16, 6.21, 18.37], [-14.87, 2.59, 18.4], [-14.11, 4.3, 18.61], [-14.07, 0.51, 18.62], [-10.58, 5.31, 19.12], [-12.29, 1.55, 19.28], [-13.38, 4.28, 20.36], [-15.0, 0.51, 20.53], [-11.51, 5.26, 21.0], [-11.42, 1.42, 20.97], [-10.83, 3.16, 21.13], [-12.57, 7.1, 21.34], [-13.1, 1.84, 22.33], [-15.15, 5.84, 22.16], [-14.17, 7.54, 22.38], [-14.12, 3.77, 22.36], [-10.45, 1.0, 22.84], [-12.35, 4.77, 23.0], [-14.04, 7.34, 24.25], [-15.12, 4.31, 24.15], [-11.75, 1.9, 24.3], [-10.94, 4.84, 24.29], [-10.06, 6.26, 25.58], [-12.41, 4.89, 25.79], [-9.47, 1.16, 36.44], [-11.46, 6.82, 34.7], [-9.46, 1.16, 32.64], [-11.44, 6.83, 30.8], [-9.51, 1.13, 28.76], [-11.7, 6.72, 27.01], [-5.61, 1.16, 36.44], [-7.6, 6.82, 34.7], [-5.6, 1.16, 32.64], [-7.57, 6.83, 30.65], [-5.61, 1.15, 28.64], [-7.84, 6.7, 26.33], [-1.75, 1.16, 36.44], [-3.74, 6.82, 34.7], [-1.74, 1.16, 32.64], [-3.78, 6.83, 30.62], [-1.78, 1.18, 28.67], [-3.39, 6.75, 26.22], [-13.33, 1.16, 36.44], [-15.32, 6.82, 34.7], [-13.32, 1.16, 32.64], [-15.38, 6.83, 30.65], [-13.28, 1.15, 29.04], [-14.7, 0.81, 26.24], [-9.51, 4.93, 36.44], [-11.42, 3.04, 34.7], [-9.51, 4.93, 32.64], [-11.4, 3.05, 30.83], [-9.52, 4.97, 28.89], [-11.62, 3.1, 27.1], [-5.65, 4.93, 36.44], [-7.56, 3.04, 34.7], [-5.65, 4.93, 32.64], [-7.53, 3.03, 30.69], [-5.66, 4.9, 28.58], [-7.82, 3.11, 26.69], [-1.79, 4.93, 36.44], [-3.7, 3.04, 34.7], [-1.79, 4.93, 32.64], [-3.72, 3.04, 30.61], [-1.83, 4.96, 28.84], [-3.46, 3.22, 26.58], [-13.37, 4.93, 36.44], [-15.28, 3.04, 34.7], [-13.37, 4.93, 32.64], [-15.32, 3.04, 30.67], [-13.34, 4.93, 29.06], [-15.1, 4.65, 26.3]], "largest_force_eV_per_A": 0.074}, "notes_on_the_results": {"warnings": ["The joined cell has rearranged, moving an atom of O in InNbO₄ by 2.4 Å and an atom of Th in ThTe by 1.7 Å, and another search could end elsewhere.", "The crystals have begun to react or mix, and the values include that. These atoms have lost at least half of their shortest bonds to their own crystal, and are bonded to the other: 5 O of InNbO₄ (from In to Th) and 1 In of InNbO₄ (from O to Th)."]}, "run_times": ["structure search with the learned potential PET-MAD and D3 (228 atoms): 950 s on 16 vCPUs (AMD EPYC).", "r²SCAN+rVV10 potentials and edges of a bulk crystal in our DFT code (12 atoms): 7 s on 16 vCPUs (AMD EPYC).", "HSE06 band edges of a bulk crystal in our DFT code (12 atoms): 10 s on 16 vCPUs (AMD EPYC).", "r²SCAN+rVV10 relaxation of a slab in our DFT code, 3 runs (48 to 228 atoms): 121 to 1,973 s each on 16 vCPUs (AMD EPYC, Intel Xeon).", "r²SCAN+rVV10 single point of a slab in our DFT code, 3 runs (48 to 228 atoms): 63 to 503 s each on 16 vCPUs (AMD EPYC)."]}